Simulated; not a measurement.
{"material": "F-43m ZnS(111)A on P-3m1 Er₂O₂Se(0001)", "family": "junctions of semiconductors and insulators", "design": {"substrate": "Er2O2Se", "film": "ZnS", "fit": 1}, "method": "One abrupt interface between two stoichiometric slabs in vacuum, at 0 K, with the film strained to the substrate. Indices are on the axes of each space group's standard setting. Each crystal was relaxed beforehand in r²SCAN+rVV10 in VASP. The learned potential PET-MAD ranked its faces and endings, and with D3 chose the arrangement, and but for magnetic metals and some other magnets set the film's thinning and inner displacements and each slab's far face, which DFT holds as they are. r²SCAN+rVV10 in our DFT code (PAW, 480 eV, dipole correction) relaxed up to 6 Å on each side of the interface, and the same atoms of each slab alone, for up to three pairs of endings. The values are those of the pair with the highest work of separation less the cost of its two cuts, which is the potential's less what the bare slabs gain in DFT. Band edges are those of the unstrained bulk crystals in HSE06, plus any spin–orbit shift from r²SCAN in VASP, lined up by the atoms' potentials in each slab's middle, and followed to the interface along any field there.", "check_against_measurements": {"summary": "The valence offsets were compared with published measurements on 103 pairs, whatever face was measured, and the conduction offsets on 40, many of them derived from measured gaps. They were 0.91 and 0.93 eV off (root mean square). Half of the valence offsets were within 0.38 eV, but 19 missed by over 1 eV, and the worst by 3.9 eV. Sorted afterwards, those with a face that is said to be made neutral by a partly filled plane, or with a warning of a field, did no better than predicting no change, and those with a gap of over 6 eV were about 1.2 eV off. The work and the dipole are unchecked. About a fifth of the library was added after this comparison: most of its magnets, ordered alloys and semimetals, every crystal of over 24 atoms, and those with Pr, Nd or a noble gas.", "properties": {"valence offset": {"bar": "missed, with a mean error in a change of 0.92 eV, against a bar of 0.35 and 1.76 for predicting no change", "least_change_taken_as_resolved": "0.95 eV"}, "conduction offset": {"bar": "missed, with a mean error in a change of 0.70 eV, against a bar of 0.35 and 1.42 for predicting no change", "least_change_taken_as_resolved": "0.95 eV"}}}, "known_limit": "Where our DFT code holds a lanthanide's 4f shell in the core, it uses pslibrary's PAW files with an added f projector. That projector was set by agreement with VASP, so a repeat in VASP isn't wholly independent. Our DFT code often warns that a k-mesh, which is shifted off Γ, lacks the crystal's symmetry. For 107 bulk crystals with that warning, the HSE06 gaps were within 0.1 eV of VASP's. Its effect on the slabs is untested.", "warnings": ["The 4f electrons of Er are held in the core, as for a trivalent atom, by pslibrary's PAW files with an added f projector that was set by agreement with VASP.", "Nothing tests how far the two crystals would react in time, or whether this interface could be grown. Other faces, endings or oxygen contents can give very different values."], "caution": "Some of these results are doubtful; see the notes after them.", "substrate": {"formula": "Er2O2Se", "space_group": "P-3m1", "lattice_lengths_A": [3.767, 3.767, 6.712], "face": "(0001)", "cells_in_the_ending": 1, "outer_planes_before_relaxing": "O, Er at 0.6 Å, Se at 2.5 Å", "on_the_relaxed_bare_face": "each element's outermost atom lies at a depth of 0.0 Å for O, 0.6 Å for Er and 2.5 Å for Se", "hse06_gap_eV": 2.97, "r2scan_rvv10_gap_without_spin_orbit_coupling_eV": 2.5, "spin_orbit_coupling_included": true, "bare_ionisation_energy_eV": 4.83, "bare_electron_affinity_eV": 1.86}, "film": {"formula": "ZnS", "space_group": "F-43m", "lattice_lengths_A": [5.37, 5.37, 5.37], "face": "(111)A", "cells_in_the_ending": 4, "outer_planes_before_relaxing": "Zn₃, S₄ at 0.8 Å", "on_the_relaxed_bare_face": "each element's outermost atom lies at a depth of 0.0 Å for Zn and 0.1 Å for S", "note": "The lattice lengths are the unstrained crystal's, and the bare levels the strained film's.", "hse06_gap_eV": 3.4, "r2scan_rvv10_gap_without_spin_orbit_coupling_eV": 2.7, "spin_orbit_coupling_included": true, "bare_ionisation_energy_eV": 5.93, "bare_electron_affinity_eV": 2.52}, "fit": "4 cells of ZnS(111)A on 4 of Er₂O₂Se(0001), with [01-1] along [11-20], in 49.2 Å² and 124 atoms; the film is strained by −0.8% and −0.8% in the plane and +0.5% along its normal", "values": {"valence_offset_eV": -0.6, "conduction_offset_eV": -0.17, "work_of_separation_J_per_m2": 1.26, "shortest_distance_across_A": 2.05, "interface_dipole_eV": 0.5, "alignment": "staggered (type II), with the lower conduction edge in ZnS and the higher valence edge in Er₂O₂Se"}, "standard_errors": {}, "definitions": {"valence_offset_eV": "The film's valence edge less the substrate's.", "conduction_offset_eV": "The film's conduction edge less the substrate's.", "work_of_separation_J_per_m2": "The energy to part the interface into two relaxed slabs, with the film still strained.", "shortest_distance_across_A": "The shortest distance between an atom of the substrate and one of the film.", "interface_dipole_eV": "How far joining raises the film's levels against the substrate's, from where a common vacuum level puts them."}, "search": ["the learned potential PET-MAD, with D3's dispersion, relaxed 32 placings of 2 pairs of endings, and has a work of separation of 1.25 J/m² for this one", "Er₂O₂Se ends, before relaxing and in one cell of its face, in O, Er at 0.6 Å, Se at 2.5 Å", "ZnS(111)A is made neutral by a partly filled outer plane, and ends, before relaxing and in 4 cells of its face, in Zn₃, S₄ at 0.8 Å", "the potential has no spin, and was given Y in place of Er"], "other_endings": ["in the same DFT with ZnS ending in S, Zn₄ at 2.3 Å, which ranks 1.07 J/m² behind: valence offset −2.37 eV, conduction offset −1.94 eV, dipole −0.27 eV and work of separation 0.27 J/m², with a bare ionisation energy of 6.93 eV for ZnS and S–O nearest across (its joined cell's furthest atom, of S, moved 2.29 Å; less sure, for a rearranged joined cell and a rearranged bare slab)"], "bonding": "shortest distance across 2.05 Å (Zn–O, the film's atom first); contacts within 1.17 times their covalent radii and 0.7 Å of both atoms' shortest: Zn–O 6.1 per nm² at 2.05 Å, S–Er 8.1 per nm² at 2.97–3.12 Å", "structure": {"cell_A": [[7.534, 0.0, 0.0], [-3.767, 6.525, 0.0], [0.0, 0.0, 57.6]], "symbols": "O Er Se Er O O Er Se Er O O Er Se Er O O Er Se Er O O Er Se Er O O Er Se Er O O Er Se Er O O Er Se Er O O Er Se Er O O Er Se Er O O Er Se Er O O Er Se Er O Zn S S S S Zn Zn Zn Zn S S S S Zn Zn Zn Zn S S S S Zn Zn Zn Zn S S S S Zn Zn Zn Zn S S S S Zn Zn Zn Zn S S S S Zn Zn Zn Zn S S S S Zn Zn Zn Zn S S S S Zn Zn Zn", "substrate_atoms": 60, "positions_from_the_learned_potential_A": [[0.0, 2.17, 6.77], [1.88, 1.09, 7.36], [-0.0, 0.0, 9.36], [-0.0, 2.17, 11.36], [1.88, 1.09, 11.96], [-0.0, 2.17, 13.64], [1.88, 1.09, 14.2], [0.0, 0.0, 16.15], [-0.0, 2.17, 18.11], [1.88, 1.09, 18.67], [-0.0, 2.17, 20.35], [1.88, 1.09, 20.94], [-0.0, 0.01, 22.93], [-0.0, 2.17, 24.88], [1.86, 1.1, 25.49], [-1.88, 5.44, 6.77], [-0.0, 4.35, 7.36], [-1.88, 3.26, 9.36], [-1.89, 5.44, 11.36], [-0.0, 4.35, 11.96], [-1.88, 5.44, 13.64], [-0.0, 4.35, 14.2], [-1.88, 3.26, 16.15], [-1.88, 5.44, 18.11], [-0.0, 4.35, 18.67], [-1.88, 5.44, 20.35], [-0.0, 4.35, 20.94], [-1.88, 3.26, 22.93], [-1.92, 5.42, 24.95], [-0.0, 4.32, 25.5], [3.77, 2.17, 6.77], [5.65, 1.09, 7.36], [3.77, 0.0, 9.36], [3.76, 2.17, 11.36], [5.65, 1.09, 11.96], [3.77, 2.17, 13.64], [5.65, 1.09, 14.2], [3.77, 0.0, 16.15], [3.77, 2.17, 18.11], [5.65, 1.09, 18.67], [3.77, 2.17, 20.35], [5.65, 1.09, 20.94], [3.76, 0.0, 22.96], [3.76, 2.22, 24.95], [5.67, 1.1, 25.5], [1.88, 5.44, 6.77], [3.77, 4.35, 7.36], [1.88, 3.26, 9.36], [1.88, 5.44, 11.36], [3.77, 4.35, 11.96], [1.88, 5.44, 13.64], [3.77, 4.35, 14.2], [1.88, 3.26, 16.15], [1.88, 5.44, 18.11], [3.77, 4.35, 18.67], [1.88, 5.44, 20.35], [3.77, 4.35, 20.94], [1.88, 3.26, 22.93], [1.92, 5.41, 24.95], [3.77, 4.35, 25.33], [3.76, 2.17, 50.83], [3.76, 0.1, 49.77], [5.55, 3.2, 49.77], [1.98, 3.2, 49.77], [3.76, 6.52, 50.08], [1.98, 5.49, 49.15], [-0.01, 2.05, 49.15], [3.77, 2.17, 48.45], [-1.99, 5.49, 49.15], [1.87, 5.43, 46.74], [-0.0, 2.17, 46.75], [3.76, 2.17, 46.28], [-1.88, 5.43, 46.74], [3.76, 4.44, 45.84], [1.79, 1.03, 45.84], [5.73, 1.03, 45.84], [-0.0, 4.34, 45.88], [3.76, 4.34, 43.53], [1.88, 1.08, 43.53], [5.65, 1.08, 43.53], [-0.0, 4.34, 43.53], [5.65, 3.25, 42.73], [-0.0, 6.52, 42.73], [3.76, 6.52, 42.73], [1.88, 3.25, 42.73], [5.65, 3.25, 40.41], [-0.0, 6.52, 40.41], [3.76, 6.52, 40.41], [1.88, 3.25, 40.41], [-0.0, 2.17, 39.61], [1.88, 5.43, 39.61], [-1.89, 5.43, 39.61], [3.76, 2.17, 39.61], [-0.0, 2.17, 37.29], [1.88, 5.43, 37.29], [-1.89, 5.43, 37.29], [3.76, 2.17, 37.29], [1.88, 1.08, 36.5], [3.76, 4.34, 36.5], [-0.0, 4.34, 36.5], [5.65, 1.08, 36.5], [1.88, 1.08, 34.17], [3.76, 4.34, 34.17], [-0.0, 4.34, 34.17], [5.65, 1.08, 34.17], [-0.0, 6.52, 33.38], [5.65, 3.25, 33.38], [1.88, 3.25, 33.38], [3.76, 6.52, 33.38], [0.0, 6.51, 31.04], [5.64, 3.26, 31.07], [1.89, 3.26, 31.07], [3.77, 6.5, 31.07], [1.89, 5.43, 30.24], [-0.0, 2.17, 30.37], [3.77, 2.17, 30.24], [-1.89, 5.42, 30.24], [2.03, 5.35, 27.93], [-0.0, 2.17, 28.03], [3.77, 2.34, 27.93], [-2.03, 5.35, 27.93], [1.96, 1.04, 27.55], [5.57, 1.04, 27.55], [-0.0, 4.44, 27.55]], "relaxed_positions_A": [[0.0, 2.17, 6.77], [1.88, 1.09, 7.36], [-0.0, 0.0, 9.36], [-0.0, 2.17, 11.36], [1.88, 1.09, 11.96], [0.0, 2.17, 13.64], [1.88, 1.09, 14.2], [0.0, 0.0, 16.15], [0.0, 2.17, 18.11], [1.88, 1.09, 18.67], [0.0, 2.17, 20.35], [1.89, 1.09, 20.91], [-0.0, 0.01, 22.87], [-0.0, 2.17, 24.8], [1.86, 1.1, 25.38], [-1.88, 5.44, 6.77], [-0.0, 4.35, 7.36], [-1.88, 3.26, 9.36], [-1.89, 5.44, 11.36], [0.0, 4.35, 11.96], [-1.88, 5.44, 13.64], [0.0, 4.35, 14.2], [-1.88, 3.26, 16.15], [-1.88, 5.44, 18.11], [0.0, 4.35, 18.67], [-1.88, 5.44, 20.35], [-0.0, 4.35, 20.91], [-1.88, 3.26, 22.87], [-1.93, 5.41, 24.86], [-0.0, 4.33, 25.38], [3.77, 2.17, 6.77], [5.65, 1.09, 7.36], [3.77, 0.0, 9.36], [3.76, 2.17, 11.36], [5.65, 1.09, 11.96], [3.77, 2.17, 13.64], [5.65, 1.09, 14.2], [3.77, 0.0, 16.15], [3.77, 2.17, 18.11], [5.65, 1.09, 18.67], [3.77, 2.17, 20.35], [5.65, 1.09, 20.91], [3.77, -0.0, 22.9], [3.77, 2.22, 24.86], [5.67, 1.1, 25.38], [1.88, 5.44, 6.77], [3.77, 4.35, 7.36], [1.88, 3.26, 9.36], [1.88, 5.44, 11.36], [3.77, 4.35, 11.96], [1.88, 5.44, 13.64], [3.77, 4.35, 14.2], [1.88, 3.26, 16.15], [1.88, 5.44, 18.11], [3.77, 4.35, 18.67], [1.88, 5.44, 20.35], [3.77, 4.35, 20.91], [1.88, 3.26, 22.87], [1.92, 5.41, 24.86], [3.77, 4.35, 25.21], [3.76, 2.17, 50.74], [3.76, 0.1, 49.68], [5.55, 3.21, 49.69], [1.98, 3.2, 49.68], [3.76, 6.52, 49.99], [1.99, 5.49, 49.06], [-0.0, 2.05, 49.06], [3.77, 2.17, 48.36], [-1.99, 5.5, 49.06], [1.88, 5.43, 46.66], [-0.0, 2.18, 46.66], [3.77, 2.17, 46.19], [-1.88, 5.43, 46.66], [3.76, 4.45, 45.75], [1.79, 1.03, 45.76], [5.74, 1.03, 45.75], [-0.0, 4.35, 45.8], [3.77, 4.35, 43.44], [1.88, 1.08, 43.44], [5.65, 1.08, 43.44], [-0.0, 4.35, 43.44], [5.65, 3.26, 42.65], [-0.0, 6.52, 42.65], [3.77, 6.52, 42.65], [1.88, 3.26, 42.65], [5.65, 3.26, 40.32], [-0.0, 6.52, 40.32], [3.77, 6.52, 40.32], [1.88, 3.26, 40.32], [-0.0, 2.17, 39.53], [1.88, 5.43, 39.53], [-1.88, 5.43, 39.53], [3.77, 2.17, 39.53], [-0.0, 2.17, 37.2], [1.88, 5.43, 37.2], [-1.88, 5.43, 37.2], [3.77, 2.17, 37.2], [1.88, 1.08, 36.41], [3.77, 4.35, 36.41], [-0.0, 4.35, 36.41], [5.65, 1.08, 36.41], [1.88, 1.08, 34.09], [3.77, 4.35, 34.09], [-0.0, 4.35, 34.09], [5.65, 1.08, 34.09], [-0.0, 6.52, 33.29], [5.65, 3.26, 33.29], [1.88, 3.26, 33.29], [3.77, 6.52, 33.29], [-0.0, 6.52, 30.95], [5.64, 3.26, 30.98], [1.89, 3.26, 30.98], [3.77, 6.51, 30.98], [1.89, 5.43, 30.14], [-0.0, 2.17, 30.27], [3.77, 2.18, 30.14], [-1.89, 5.43, 30.14], [2.03, 5.35, 27.82], [-0.0, 2.17, 27.92], [3.77, 2.34, 27.82], [-2.03, 5.35, 27.82], [1.97, 1.04, 27.42], [5.57, 1.04, 27.42], [-0.0, 4.45, 27.42]], "largest_force_eV_per_A": 0.014}, "notes_on_the_results": {"warnings": ["ZnS's bare levels, and so the dipole, are those of its partly filled plane, and may be far from a real surface's. So may the line-up, where the crystals hardly bond."]}, "run_times": ["structure search with the learned potential PET-MAD and D3 (124 atoms): 265 s on 16 vCPUs (AMD EPYC).", "r²SCAN+rVV10 potentials and edges of a bulk crystal in our DFT code, 2 runs (2 to 5 atoms): 4 s each on 16 vCPUs (AMD EPYC).", "HSE06 band edges of a bulk crystal in our DFT code (5 atoms): 28 s on 16 vCPUs (AMD EPYC).", "HSE06 band edges of a bulk crystal in our DFT code (2 atoms): 9 s on 16 vCPUs (Intel Xeon).", "r²SCAN+rVV10 relaxation of a slab in our DFT code, 5 runs (60 to 124 atoms): 40 to 1,107 s each on 16 vCPUs (AMD EPYC, Intel Xeon).", "r²SCAN+rVV10 single point of a slab in our DFT code, 5 runs (60 to 124 atoms): 39 to 524 s each on 16 vCPUs (AMD EPYC, Intel Xeon)."]}